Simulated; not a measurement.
{"series": "Reactions of Ga(CH3)3 in the gas: exchange at Ga–CH3", "what_changes": "the other molecule", "about": "These values are gathered from the members' own records, and the series may have further members that aren't given here. A pair of members is compared in the methods that have both. The methods disagree on it if two put it in opposite orders, each by more than any stated margin, and it's otherwise too close to tell if one is within that margin. Signs are counted likewise. A percentage is null where the mean size is within the margin. Agreement between methods doesn't show that they're right.", "quantities": [{"quantity": "the reaction's enthalpy at 298 K, in kJ/mol", "methods_and_checks": ["Single points in def2-TZVPD in PySCF, on ωB97X-D3(BJ) structures (or in a few cases ωB97X-V's) that the learned potential OrbMol-v2 proposed, with harmonic thermal terms. Each is one reaction of free molecules in the gas, which was listed by rule, and the pair may react faster in another way. Against measurements on small molecules, ωB97M-V missed three of our five marks. Its reaction enthalpies are off by 7 kJ/mol on average (8%) in 27 cases with no transition metal, which passed, and by 20 (24%) in 14 with one, which missed. Its 16 rates of abstraction are off threefold on average, which passed. Its 12 other rates are off twentyfold, and their changes between like cases by 106%, which missed. The worst are its only two of transition metals: Ti(NMe2)4 with NH3 is ten million times too slow, for no known reason, and Fe(CO)4 with H2, which changes spin, 20,000 times too fast. Its 20 activation energies are off by 7 kJ/mol (42%), which missed. In that order CCSD(T), which lacks that Ti case, is off by 6%, 16%, elevenfold, eightfold and 21%. Four more cases have no calculated rate. Nearly all the rates are of silanes and germanes, and none is of Mo, W, Ru, Rh or Ir, nor of an exchange between centres, a silylation, an addition to an oxo or a transfer of O."], "members": [{"member": "Ga(CH3)3 + (CH3)2NNH2 → Ga(CH3N(CH3)NH)(CH3)2 + CH4", "ωB97M-V": -69.9, "PW6B95-D3(BJ)": -72.1, "PBE0-D3(BJ)": -68.3, "r²SCAN-D4": -75.1}, {"member": "Ga(CH3)3 + (CH3)3CNH2 → Ga((CH3)3CNH)(CH3)2 + CH4", "ωB97M-V": -64.6, "PW6B95-D3(BJ)": -67.8, "PBE0-D3(BJ)": -62.4, "r²SCAN-D4": -69.3}, {"member": "Ga(CH3)3 + Al(C2H5)3 → Ga(C2H5)(CH3)2 + Al(C2H5)2(CH3)", "ωB97M-V": -3.6, "PW6B95-D3(BJ)": -3.3, "PBE0-D3(BJ)": -3.3, "r²SCAN-D4": -4.2}, {"member": "Ga(CH3)3 + Al(CH3)2Cl → Ga(CH3)2Cl + Al(CH3)3", "ωB97M-V": 22.5, "PW6B95-D3(BJ)": 20.7, "PBE0-D3(BJ)": 20.9, "r²SCAN-D4": 21.4}, {"member": "Ga(CH3)3 + Al(N(CH3)2)3 → Ga(N(CH3)2)(CH3)2 + Al(N(CH3)2)2(CH3)", "note": "Its own record has doubts.", "ωB97M-V": 13.6, "PW6B95-D3(BJ)": 13.9, "PBE0-D3(BJ)": 11.9, "r²SCAN-D4": 10.3}, {"member": "Ga(CH3)3 + AlCl3 → Ga(CH3)2Cl + Al(CH3)Cl2", "ωB97M-V": -13.9, "PW6B95-D3(BJ)": -15.8, "PBE0-D3(BJ)": -16.0, "r²SCAN-D4": -14.2}, {"member": "Ga(CH3)3 + AlH(CH3)2 → GaH(CH3)2 + Al(CH3)3", "ωB97M-V": -12.3, "PW6B95-D3(BJ)": -11.7, "PBE0-D3(BJ)": -12.0, "r²SCAN-D4": -13.3}, {"member": "Ga(CH3)3 + AlH3 → GaH(CH3)2 + AlH2(CH3)", "ωB97M-V": -12.8, "PW6B95-D3(BJ)": -12.8, "PBE0-D3(BJ)": -13.0, "r²SCAN-D4": -14.4}, {"member": "Ga(CH3)3 + AlI3 → Ga(CH3)2I + Al(CH3)I2", "ωB97M-V": -29.2, "PW6B95-D3(BJ)": -28.1, "PBE0-D3(BJ)": -28.9, "r²SCAN-D4": -30.3}, {"member": "Ga(CH3)3 + BBr3 → Ga(CH3)2Br + BBr2CH3", "ωB97M-V": -113.2, "PW6B95-D3(BJ)": -113.0, "PBE0-D3(BJ)": -113.3, "r²SCAN-D4": -113.2}, {"member": "Ga(CH3)3 + BCl3 → Ga(CH3)2Cl + BCl2CH3", "ωB97M-V": -91.7, "PW6B95-D3(BJ)": -92.4, "PBE0-D3(BJ)": -92.1, "r²SCAN-D4": -92.6}, {"member": "Ga(CH3)3 + BH3 → GaH(CH3)2 + BH2CH3", "ωB97M-V": -24.5, "PW6B95-D3(BJ)": -25.6, "PBE0-D3(BJ)": -27.1, "r²SCAN-D4": -27.0}, {"member": "Ga(CH3)3 + CH3C(O)OH → Ga(CH3C(O)O)(CH3)2 + CH4", "note": "Its own record has doubts.", "ωB97M-V": -159.5, "PW6B95-D3(BJ)": -162.9, "PBE0-D3(BJ)": -154.0, "r²SCAN-D4": -167.1}, {"member": "Ga(CH3)3 + CH3CH(CH3)OH → Ga(CH3CH(CH3)O)(CH3)2 + CH4", "ωB97M-V": -89.5, "PW6B95-D3(BJ)": -92.7, "PBE0-D3(BJ)": -85.7, "r²SCAN-D4": -96.4}, {"member": "Ga(CH3)3 + CH3CH2OH → Ga(CH3CH2O)(CH3)2 + CH4", "ωB97M-V": -89.1, "PW6B95-D3(BJ)": -92.4, "PBE0-D3(BJ)": -85.6, "r²SCAN-D4": -96.4}, {"member": "Ga(CH3)3 + CH3OH → Ga(CH3O)(CH3)2 + CH4", "ωB97M-V": -87.9, "PW6B95-D3(BJ)": -91.4, "PBE0-D3(BJ)": -84.5, "r²SCAN-D4": -95.3}, {"member": "Ga(CH3)3 + CH3SH → Ga(CH3S)(CH3)2 + CH4", "ωB97M-V": -107.4, "PW6B95-D3(BJ)": -113.8, "PBE0-D3(BJ)": -112.0, "r²SCAN-D4": -115.9}, {"member": "Ga(CH3)3 + GeH4 → GaH(CH3)2 + GeH3CH3", "ωB97M-V": 4.7, "PW6B95-D3(BJ)": 4.8, "PBE0-D3(BJ)": 4.4, "r²SCAN-D4": 5.8}, {"member": "Ga(CH3)3 + H2O2 → Ga(CH3)2(OOH) + CH4", "ωB97M-V": -94.2, "PW6B95-D3(BJ)": -97.8, "PBE0-D3(BJ)": -89.7, "r²SCAN-D4": -103.5}, {"member": "Ga(CH3)3 + HBr → Ga(CH3)2Br + CH4", "ωB97M-V": -160.0, "PW6B95-D3(BJ)": -166.4, "PBE0-D3(BJ)": -162.8, "r²SCAN-D4": -165.8}, {"member": "Ga(CH3)3 + HCOOH → Ga(HCOO)(CH3)2 + CH4", "note": "Its own record has doubts.", "ωB97M-V": -156.3, "PW6B95-D3(BJ)": -159.9, "PBE0-D3(BJ)": -150.9, "r²SCAN-D4": -164.0}, {"member": "Ga(CH3)3 + HCl → Ga(CH3)2Cl + CH4", "ωB97M-V": -151.1, "PW6B95-D3(BJ)": -157.0, "PBE0-D3(BJ)": -152.4, "r²SCAN-D4": -157.2}, {"member": "Ga(CH3)3 + HI → Ga(CH3)2I + CH4", "ωB97M-V": -157.1, "PW6B95-D3(BJ)": -165.0, "PBE0-D3(BJ)": -162.7, "r²SCAN-D4": -163.8}, {"member": "Ga(CH3)3 + HN(CH3)2 → Ga(N(CH3)2)(CH3)2 + CH4", "ωB97M-V": -68.1, "PW6B95-D3(BJ)": -70.8, "PBE0-D3(BJ)": -66.9, "r²SCAN-D4": -74.5}, {"member": "Ga(CH3)3 + N2H4 → Ga(NH2NH)(CH3)2 + CH4", "ωB97M-V": -65.4, "PW6B95-D3(BJ)": -67.6, "PBE0-D3(BJ)": -63.6, "r²SCAN-D4": -70.9}, {"member": "Ga(CH3)3 + PH3 → Ga(CH3)2(PH2) + CH4", "ωB97M-V": -57.9, "PW6B95-D3(BJ)": -65.0, "PBE0-D3(BJ)": -66.4, "r²SCAN-D4": -66.6}, {"member": "Ga(CH3)3 + Si(CH3)3(N(CH3)2) → Ga(N(CH3)2)(CH3)2 + Si(CH3)4", "ωB97M-V": -9.1, "PW6B95-D3(BJ)": -11.8, "PBE0-D3(BJ)": -12.5, "r²SCAN-D4": -16.0}, {"member": "Ga(CH3)3 + Si2Cl6 → Ga(SiCl3)(CH3)2 + SiCl3CH3", "ωB97M-V": -60.8, "PW6B95-D3(BJ)": -57.8, "PBE0-D3(BJ)": -56.8, "r²SCAN-D4": -57.4}, {"member": "Ga(CH3)3 + Si2H6 → Ga(SiH3)(CH3)2 + SiH3CH3", "ωB97M-V": -23.7, "PW6B95-D3(BJ)": -22.3, "PBE0-D3(BJ)": -21.0, "r²SCAN-D4": -21.6}, {"member": "Ga(CH3)3 + Si2H6 → GaH(CH3)2 + CH3SiH2SiH3", "ωB97M-V": -7.6, "PW6B95-D3(BJ)": -6.9, "PBE0-D3(BJ)": -8.2, "r²SCAN-D4": -7.4}, {"member": "Ga(CH3)3 + SiCl(CH3)3 → Ga(CH3)2Cl + Si(CH3)4", "ωB97M-V": -37.1, "PW6B95-D3(BJ)": -39.1, "PBE0-D3(BJ)": -39.0, "r²SCAN-D4": -39.7}, {"member": "Ga(CH3)3 + SiCl4 → Ga(CH3)2Cl + SiCl3CH3", "ωB97M-V": -81.6, "PW6B95-D3(BJ)": -83.2, "PBE0-D3(BJ)": -84.0, "r²SCAN-D4": -84.0}, {"member": "Ga(CH3)3 + SiF4 → Ga(CH3)2F + SiF3CH3", "ωB97M-V": -2.7, "PW6B95-D3(BJ)": -4.8, "PBE0-D3(BJ)": -4.8, "r²SCAN-D4": -3.3}, {"member": "Ga(CH3)3 + SiH(CH3)3 → GaH(CH3)2 + Si(CH3)4", "ωB97M-V": -15.4, "PW6B95-D3(BJ)": -12.7, "PBE0-D3(BJ)": -14.4, "r²SCAN-D4": -14.5}, {"member": "Ga(CH3)3 + SiH2Cl2 → Ga(CH3)2Cl + SiH2ClCH3", "ωB97M-V": -64.0, "PW6B95-D3(BJ)": -65.9, "PBE0-D3(BJ)": -66.2, "r²SCAN-D4": -66.6}, {"member": "Ga(CH3)3 + SiH2Cl2 → Ga(SiHCl2)(CH3)2 + CH4", "ωB97M-V": -27.1, "PW6B95-D3(BJ)": -36.0, "PBE0-D3(BJ)": -38.2, "r²SCAN-D4": -33.8}, {"member": "Ga(CH3)3 + SiH2Cl2 → GaH(CH3)2 + SiHCl2CH3", "ωB97M-V": -28.3, "PW6B95-D3(BJ)": -26.4, "PBE0-D3(BJ)": -28.1, "r²SCAN-D4": -28.2}, {"member": "Ga(CH3)3 + SiH2I2 → Ga(CH3)2I + SiH2ICH3", "ωB97M-V": -88.8, "PW6B95-D3(BJ)": -88.3, "PBE0-D3(BJ)": -88.6, "r²SCAN-D4": -90.2}, {"member": "Ga(CH3)3 + SiH3N(CH3)2 → Ga(N(CH3)2)(CH3)2 + SiH3CH3", "ωB97M-V": -16.5, "PW6B95-D3(BJ)": -18.3, "PBE0-D3(BJ)": -19.0, "r²SCAN-D4": -23.1}, {"member": "Ga(CH3)3 + SiH4 → Ga(SiH3)(CH3)2 + CH4", "ωB97M-V": -22.0, "PW6B95-D3(BJ)": -30.1, "PBE0-D3(BJ)": -33.1, "r²SCAN-D4": -29.8}, {"member": "Ga(CH3)3 + SiHCl3 → Ga(SiCl3)(CH3)2 + CH4", "ωB97M-V": -35.3, "PW6B95-D3(BJ)": -44.5, "PBE0-D3(BJ)": -46.3, "r²SCAN-D4": -41.3}, {"member": "Ga(CH3)3 + TiCl4 → Ga(CH3)2Cl + Ti(CH3)Cl3", "note": "Its own record has doubts.", "ωB97M-V": -3.5, "PW6B95-D3(BJ)": 3.3, "PBE0-D3(BJ)": 4.2, "r²SCAN-D4": 10.5}, {"member": "Ga(CH3)3 + Zn(C2H5)2 → Ga(C2H5)(CH3)2 + Zn(C2H5)(CH3)", "ωB97M-V": -6.8, "PW6B95-D3(BJ)": -5.8, "PBE0-D3(BJ)": -5.9, "r²SCAN-D4": -5.8}], "agreement": {"margin": 4.0, "all methods": {"on_each_member's_sign": {"agree": 40, "disagree": 0, "too_close_to_tell": 3}, "on_each_pair's_order": {"agree": 818, "disagree": 4, "too_close_to_tell": 81}}, "PW6B95-D3(BJ) against ωB97M-V": {"on_each_member's_sign": {"agree": 40, "disagree": 0, "too_close_to_tell": 3}, "on_each_pair's_order": {"agree": 832, "disagree": 0, "too_close_to_tell": 71}, "mean_difference": -2.04, "mean_absolute_difference_as_percent_of_the_mean_size": 5.3, "mean_absolute_difference_in_changes_between_members_as_percent_of_their_mean_size": 6.6}, "PBE0-D3(BJ) against ωB97M-V": {"on_each_member's_sign": {"agree": 40, "disagree": 0, "too_close_to_tell": 3}, "on_each_pair's_order": {"agree": 821, "disagree": 2, "too_close_to_tell": 80}, "mean_difference": -0.688, "mean_absolute_difference_as_percent_of_the_mean_size": 5.3, "mean_absolute_difference_in_changes_between_members_as_percent_of_their_mean_size": 8.0}, "r²SCAN-D4 against ωB97M-V": {"on_each_member's_sign": {"agree": 40, "disagree": 0, "too_close_to_tell": 3}, "on_each_pair's_order": {"agree": 833, "disagree": 1, "too_close_to_tell": 69}, "mean_difference": -3.19, "mean_absolute_difference_as_percent_of_the_mean_size": 7.5, "mean_absolute_difference_in_changes_between_members_as_percent_of_their_mean_size": 8.1}}}, {"quantity": "the enthalpy of the fastest path's highest saddle over the free reactants at 298 K, in kJ/mol", "methods_and_checks": ["Single points in def2-TZVPD in PySCF, on ωB97X-D3(BJ) structures (or in a few cases ωB97X-V's) that the learned potential OrbMol-v2 proposed, with harmonic thermal terms. Each is one reaction of free molecules in the gas, which was listed by rule, and the pair may react faster in another way. Against measurements on small molecules, ωB97M-V missed three of our five marks. Its reaction enthalpies are off by 7 kJ/mol on average (8%) in 27 cases with no transition metal, which passed, and by 20 (24%) in 14 with one, which missed. Its 16 rates of abstraction are off threefold on average, which passed. Its 12 other rates are off twentyfold, and their changes between like cases by 106%, which missed. The worst are its only two of transition metals: Ti(NMe2)4 with NH3 is ten million times too slow, for no known reason, and Fe(CO)4 with H2, which changes spin, 20,000 times too fast. Its 20 activation energies are off by 7 kJ/mol (42%), which missed. In that order CCSD(T), which lacks that Ti case, is off by 6%, 16%, elevenfold, eightfold and 21%. Four more cases have no calculated rate. Nearly all the rates are of silanes and germanes, and none is of Mo, W, Ru, Rh or Ir, nor of an exchange between centres, a silylation, an addition to an oxo or a transfer of O."], "members": [{"member": "Ga(CH3)3 + (CH3)2NNH2 → Ga(CH3N(CH3)NH)(CH3)2 + CH4", "ωB97M-V": 57.2, "PW6B95-D3(BJ)": 58.7, "PBE0-D3(BJ)": 45.8, "r²SCAN-D4": 36.3}, {"member": "Ga(CH3)3 + (CH3)3CNH2 → Ga((CH3)3CNH)(CH3)2 + CH4", "ωB97M-V": 61.0, "PW6B95-D3(BJ)": 61.8, "PBE0-D3(BJ)": 49.3, "r²SCAN-D4": 41.7}, {"member": "Ga(CH3)3 + BBr3 → Ga(CH3)2Br + BBr2CH3", "ωB97M-V": 17.0, "PW6B95-D3(BJ)": 16.6, "PBE0-D3(BJ)": 13.8, "r²SCAN-D4": 15.0}, {"member": "Ga(CH3)3 + BCl3 → Ga(CH3)2Cl + BCl2CH3", "ωB97M-V": 18.9, "PW6B95-D3(BJ)": 19.8, "PBE0-D3(BJ)": 16.0, "r²SCAN-D4": 14.4}, {"member": "Ga(CH3)3 + CH3C(O)OH → Ga(CH3C(O)O)(CH3)2 + CH4", "note": "Its own record has doubts.", "ωB97M-V": -30.6, "PW6B95-D3(BJ)": -26.6, "PBE0-D3(BJ)": -38.8, "r²SCAN-D4": -52.2}, {"member": "Ga(CH3)3 + CH3CH(CH3)OH → Ga(CH3CH(CH3)O)(CH3)2 + CH4", "ωB97M-V": 29.4, "PW6B95-D3(BJ)": 31.6, "PBE0-D3(BJ)": 22.3, "r²SCAN-D4": 9.9}, {"member": "Ga(CH3)3 + CH3CH2OH → Ga(CH3CH2O)(CH3)2 + CH4", "ωB97M-V": 30.2, "PW6B95-D3(BJ)": 32.1, "PBE0-D3(BJ)": 22.9, "r²SCAN-D4": 10.4}, {"member": "Ga(CH3)3 + CH3OH → Ga(CH3O)(CH3)2 + CH4", "ωB97M-V": 31.8, "PW6B95-D3(BJ)": 34.1, "PBE0-D3(BJ)": 24.4, "r²SCAN-D4": 11.5}, {"member": "Ga(CH3)3 + CH3SH → Ga(CH3S)(CH3)2 + CH4", "ωB97M-V": 45.7, "PW6B95-D3(BJ)": 38.5, "PBE0-D3(BJ)": 24.4, "r²SCAN-D4": 16.4}, {"member": "Ga(CH3)3 + GeH4 → GaH(CH3)2 + GeH3CH3", "ωB97M-V": 134.5, "PW6B95-D3(BJ)": 127.8, "PBE0-D3(BJ)": 121.2, "r²SCAN-D4": 118.7}, {"member": "Ga(CH3)3 + H2O2 → Ga(CH3)2(OOH) + CH4", "ωB97M-V": 32.4, "PW6B95-D3(BJ)": 34.1, "PBE0-D3(BJ)": 25.5, "r²SCAN-D4": 10.2}, {"member": "Ga(CH3)3 + HBr → Ga(CH3)2Br + CH4", "ωB97M-V": 14.5, "PW6B95-D3(BJ)": 9.1, "PBE0-D3(BJ)": -2.1, "r²SCAN-D4": -9.0}, {"member": "Ga(CH3)3 + HCOOH → Ga(HCOO)(CH3)2 + CH4", "note": "Its own record has doubts.", "ωB97M-V": -27.4, "PW6B95-D3(BJ)": -23.7, "PBE0-D3(BJ)": -35.9, "r²SCAN-D4": -49.0}, {"member": "Ga(CH3)3 + HCl → Ga(CH3)2Cl + CH4", "ωB97M-V": 17.6, "PW6B95-D3(BJ)": 13.7, "PBE0-D3(BJ)": 2.6, "r²SCAN-D4": -5.8}, {"member": "Ga(CH3)3 + HI → Ga(CH3)2I + CH4", "ωB97M-V": 20.5, "PW6B95-D3(BJ)": 11.9, "PBE0-D3(BJ)": 0.6, "r²SCAN-D4": -5.1}, {"member": "Ga(CH3)3 + HN(CH3)2 → Ga(N(CH3)2)(CH3)2 + CH4", "ωB97M-V": 54.7, "PW6B95-D3(BJ)": 56.6, "PBE0-D3(BJ)": 42.9, "r²SCAN-D4": 33.8}, {"member": "Ga(CH3)3 + N2H4 → Ga(NH2NH)(CH3)2 + CH4", "ωB97M-V": 63.1, "PW6B95-D3(BJ)": 64.4, "PBE0-D3(BJ)": 51.2, "r²SCAN-D4": 41.0}, {"member": "Ga(CH3)3 + PH3 → Ga(CH3)2(PH2) + CH4", "ωB97M-V": 113.8, "PW6B95-D3(BJ)": 103.1, "PBE0-D3(BJ)": 86.6, "r²SCAN-D4": 79.4}, {"member": "Ga(CH3)3 + Si(CH3)3(N(CH3)2) → Ga(N(CH3)2)(CH3)2 + Si(CH3)4", "ωB97M-V": 103.9, "PW6B95-D3(BJ)": 101.5, "PBE0-D3(BJ)": 103.9, "r²SCAN-D4": 100.5}, {"member": "Ga(CH3)3 + Si2Cl6 → Ga(SiCl3)(CH3)2 + SiCl3CH3", "ωB97M-V": 103.4, "PW6B95-D3(BJ)": 95.9, "PBE0-D3(BJ)": 96.6, "r²SCAN-D4": 101.5}, {"member": "Ga(CH3)3 + Si2H6 → Ga(SiH3)(CH3)2 + SiH3CH3", "ωB97M-V": 135.9, "PW6B95-D3(BJ)": 125.8, "PBE0-D3(BJ)": 119.9, "r²SCAN-D4": 117.4}, {"member": "Ga(CH3)3 + Si2H6 → GaH(CH3)2 + CH3SiH2SiH3", "ωB97M-V": 110.2, "PW6B95-D3(BJ)": 103.0, "PBE0-D3(BJ)": 96.4, "r²SCAN-D4": 96.2}, {"member": "Ga(CH3)3 + SiCl(CH3)3 → Ga(CH3)2Cl + Si(CH3)4", "ωB97M-V": 123.6, "PW6B95-D3(BJ)": 119.3, "PBE0-D3(BJ)": 121.1, "r²SCAN-D4": 119.3}, {"member": "Ga(CH3)3 + SiCl4 → Ga(CH3)2Cl + SiCl3CH3", "ωB97M-V": 102.0, "PW6B95-D3(BJ)": 96.5, "PBE0-D3(BJ)": 95.0, "r²SCAN-D4": 97.7}, {"member": "Ga(CH3)3 + SiF4 → Ga(CH3)2F + SiF3CH3", "ωB97M-V": 65.1, "PW6B95-D3(BJ)": 63.7, "PBE0-D3(BJ)": 66.6, "r²SCAN-D4": 60.9}, {"member": "Ga(CH3)3 + SiH(CH3)3 → GaH(CH3)2 + Si(CH3)4", "ωB97M-V": 114.6, "PW6B95-D3(BJ)": 111.4, "PBE0-D3(BJ)": 104.7, "r²SCAN-D4": 101.7}, {"member": "Ga(CH3)3 + SiH2Cl2 → Ga(CH3)2Cl + SiH2ClCH3", "ωB97M-V": 90.1, "PW6B95-D3(BJ)": 83.7, "PBE0-D3(BJ)": 81.6, "r²SCAN-D4": 82.4}, {"member": "Ga(CH3)3 + SiH2Cl2 → Ga(SiHCl2)(CH3)2 + CH4", "ωB97M-V": 142.2, "PW6B95-D3(BJ)": 129.9, "PBE0-D3(BJ)": 112.9, "r²SCAN-D4": 109.7}, {"member": "Ga(CH3)3 + SiH2Cl2 → GaH(CH3)2 + SiHCl2CH3", "ωB97M-V": 85.0, "PW6B95-D3(BJ)": 77.2, "PBE0-D3(BJ)": 69.5, "r²SCAN-D4": 69.1}, {"member": "Ga(CH3)3 + SiH2I2 → Ga(CH3)2I + SiH2ICH3", "ωB97M-V": 87.2, "PW6B95-D3(BJ)": 78.4, "PBE0-D3(BJ)": 75.3, "r²SCAN-D4": 79.6}, {"member": "Ga(CH3)3 + SiH3N(CH3)2 → Ga(N(CH3)2)(CH3)2 + SiH3CH3", "ωB97M-V": 48.2, "PW6B95-D3(BJ)": 49.4, "PBE0-D3(BJ)": 43.6, "r²SCAN-D4": 41.2}, {"member": "Ga(CH3)3 + SiH4 → Ga(SiH3)(CH3)2 + CH4", "ωB97M-V": 149.9, "PW6B95-D3(BJ)": 137.9, "PBE0-D3(BJ)": 120.8, "r²SCAN-D4": 115.9}, {"member": "Ga(CH3)3 + SiHCl3 → Ga(SiCl3)(CH3)2 + CH4", "ωB97M-V": 134.5, "PW6B95-D3(BJ)": 122.3, "PBE0-D3(BJ)": 106.2, "r²SCAN-D4": 103.7}, {"member": "Ga(CH3)3 + TiCl4 → Ga(CH3)2Cl + Ti(CH3)Cl3", "note": "Its own record has doubts.", "ωB97M-V": 6.7, "PW6B95-D3(BJ)": 2.6, "PBE0-D3(BJ)": 6.1, "r²SCAN-D4": 12.5}], "agreement": {"margin": 4.0, "all methods": {"on_each_member's_sign": {"agree": 30, "disagree": 3, "too_close_to_tell": 1}, "on_each_pair's_order": {"agree": 477, "disagree": 19, "too_close_to_tell": 65}}, "PW6B95-D3(BJ) against ωB97M-V": {"on_each_member's_sign": {"agree": 33, "disagree": 0, "too_close_to_tell": 1}, "on_each_pair's_order": {"agree": 525, "disagree": 0, "too_close_to_tell": 36}, "mean_difference": -3.67, "mean_absolute_difference_as_percent_of_the_mean_size": 7.1, "mean_absolute_difference_in_changes_between_members_as_percent_of_their_mean_size": 10.2}, "PBE0-D3(BJ) against ωB97M-V": {"on_each_member's_sign": {"agree": 31, "disagree": 0, "too_close_to_tell": 3}, "on_each_pair's_order": {"agree": 502, "disagree": 10, "too_close_to_tell": 49}, "mean_difference": -11.6, "mean_absolute_difference_as_percent_of_the_mean_size": 16.5, "mean_absolute_difference_in_changes_between_members_as_percent_of_their_mean_size": 16.0}, "r²SCAN-D4 against ωB97M-V": {"on_each_member's_sign": {"agree": 31, "disagree": 3}, "on_each_pair's_order": {"agree": 483, "disagree": 19, "too_close_to_tell": 59}, "mean_difference": -16.5, "mean_absolute_difference_as_percent_of_the_mean_size": 23.8, "mean_absolute_difference_in_changes_between_members_as_percent_of_their_mean_size": 20.7}}}]}